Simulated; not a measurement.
{"title": "Ordered monolayers of R–SO₃H (R = 1H,1H,2H,2H-perfluorodecyl) on bare RuO₂(110)", "method": "Plane-wave PAW DFT in VASP 6.6.1, at 0 K with no vibrations. rev-vdW-DF2 relaxed the structures, and r²SCAN+rVV10, optB88-vdW and BEEF-vdW are single points on those. The three vdW-DFs use VASP's recommended PAW datasets at 500 eV, and r²SCAN+rVV10 harder ones at 600 eV. The single points have real-space projectors, a dipole correction and on a metal a finer mesh of k-points than the relaxations. Smearing is Gaussian, of 0.15 eV on a metal and otherwise 0.03, and energies are extrapolated to none. At each density, rigid molecules with extended chains were packed from random starts, the learned potential PET-MAD-S with D3 relaxed and varied the best of those, and DFT relaxed the lowest few. The free molecule is the lowest of up to four conformers, with its chain extended. A second search on the potential began from the lowest arrangements of the heads and their protons that it had found with ethyl tails.", "known_errors": "This kind of calculation missed our marks against measured monolayers, each of which was compared at its measured density, or else at the one with the lowest energy per molecule. For 33 layers the change of work function was off by 0.5 to 0.6 eV (69 to 87%, by the functional), mostly too negative, which is about as poor as guessing one value. Only 8 of those were measured from a clean face, and there rev-vdW-DF2 was off by 0.4 eV (56%). The tilts of 22 were off by 23° (109%), mostly too large. The thicknesses of 13 were off by 18%, and the densities of 18 by 19%, both mostly too small. The energies are unchecked. A second, harder search of 55 random layers found a packing over 0.1 eV lower for 3 of them, by up to 0.3 eV (16%). It moved their changes of work function, which depend strongly on the packing, by about 0.14 eV (12%) on average, and by up to 1.6 eV. Finer k-points moved 16 layers' energies by at most 0.02 eV (0.3% on average). The layer is a perfect crystal with at most three molecules in its cell, on a flat face. So small a cell can space the heads unevenly, which overstates a layer's crowding. A real layer has disordered chains, domains and pinholes, and may rebuild the face, as thiolates do on Cu, Ag and Au by binding adatoms. The search started from the stated form of the head, with acidic protons free to move, so another form may be lower. No barrier to forming the layer, or to its falling apart, was calculated. The energies leave out the entropy that a gas loses on binding, and any solvent, so they don't by themselves say which density forms. ", "face": {"name": "bare RuO₂(110)", "made": "The slab was cut from the bulk crystal, with 3 trilayers. The lowest is held at the bulk's places. It keeps the lattice constants of r²SCAN+rVV10, and was relaxed again in each layer's own cell.", "caveat": "This slab's lowest state is magnetic in r²SCAN+rVV10, and more weakly so in RPBE, which wasn't checked against a measurement. The values here are with no spin."}, "molecule": {"formula": "C₁₀H₅F₁₇O₃S", "smiles": "OS(=O)(=O)CCC(F)(F)C(F)(F)C(F)(F)C(F)(F)C(F)(F)C(F)(F)C(F)(F)C(F)(F)F", "R": "1H,1H,2H,2H-perfluorodecyl"}, "equation": "R–SO₃H → RSO₃* + H*", "notation": "* marks what is on the face, and a negative energy is downhill from the clean face and the gas. The H* is on one of the face's anions. A tilt is from the face's normal, and the thickness runs from the clean face's highest atom to each molecule's highest, both other than H, and is averaged over the cell's molecules. The change of work function is that of the vacuum level over the face, against that under the slab.", "layers": [{"molecules_per_nm²": 3.4, "area_per_molecule_Å²": 29.4, "molecules_in_the_cell": 2, "k_points": "5×7", "energy_of_the_equation_per_molecule_eV": {"rev-vdW-DF2": -3.14, "r²SCAN+rVV10": -3.57, "optB88-vdW": -3.75, "BEEF-vdW": -2.83}, "energy_per_area_in_rev-vdW-DF2_eV_per_nm²": -10.7, "change_of_work_function_eV": {"rev-vdW-DF2": 1.22, "r²SCAN+rVV10": 1.39, "optB88-vdW": 1.26, "BEEF-vdW": 1.38}, "work_function_of_the_clean_slab_eV": {"rev-vdW-DF2": 5.67, "r²SCAN+rVV10": 5.61, "optB88-vdW": 5.75, "BEEF-vdW": 5.79}, "tilt_of_each_tail_degrees": [30, 24], "thickness_Å": 14.1, "gauche_bonds_within_the_cell's_tails": 0, "each_molecule's_bonds_to_the_face_Å": ["O–Ru 2.03", "O–Ru 2.10, O–Ru 2.14"], "packings_relaxed_with_the_potential": 480, "DFT's_other_packings_above_it_eV_per_molecule": [0.07], "doubts": ["Some of these results are doubtful; see the notes after them."], "notes_on_the_results": {"doubts": ["A run with spin in rev-vdW-DF2, on the relaxations' k-points, kept 2.1 μB a cell, which the values leave out."]}}, {"molecules_per_nm²": 2.55, "area_per_molecule_Å²": 39.2, "molecules_in_the_cell": 1, "k_points": "7×7", "energy_of_the_equation_per_molecule_eV": {"rev-vdW-DF2": -3.72, "r²SCAN+rVV10": -4.19, "optB88-vdW": -4.35, "BEEF-vdW": -3.38}, "energy_per_area_in_rev-vdW-DF2_eV_per_nm²": -9.5, "change_of_work_function_eV": {"rev-vdW-DF2": 0.08, "r²SCAN+rVV10": 0.2, "optB88-vdW": 0.1, "BEEF-vdW": 0.22}, "work_function_of_the_clean_slab_eV": {"rev-vdW-DF2": 5.68, "r²SCAN+rVV10": 5.6, "optB88-vdW": 5.75, "BEEF-vdW": 5.78}, "tilt_of_each_tail_degrees": [52], "thickness_Å": 10.9, "gauche_bonds_within_the_cell's_tails": 0, "each_molecule's_bonds_to_the_face_Å": ["O–Ru 2.11, O–Ru 2.17"], "packings_relaxed_with_the_potential": 239, "DFT's_other_packings_above_it_eV_per_molecule": [0.02, 0.02], "doubts": ["Some of these results are doubtful; see the notes after them."], "notes_on_the_results": {"doubts": ["A run with spin in rev-vdW-DF2, on the relaxations' k-points, kept 1.2 μB a cell, which the values leave out."]}}, {"molecules_per_nm²": 2.04, "area_per_molecule_Å²": 49.0, "molecules_in_the_cell": 2, "k_points": "3×6", "energy_of_the_equation_per_molecule_eV": {"rev-vdW-DF2": -3.77, "r²SCAN+rVV10": -4.26, "optB88-vdW": -4.34, "BEEF-vdW": -3.34}, "energy_per_area_in_rev-vdW-DF2_eV_per_nm²": -7.7, "change_of_work_function_eV": {"rev-vdW-DF2": 0.09, "r²SCAN+rVV10": 0.19, "optB88-vdW": 0.1, "BEEF-vdW": 0.2}, "work_function_of_the_clean_slab_eV": {"rev-vdW-DF2": 5.68, "r²SCAN+rVV10": 5.61, "optB88-vdW": 5.76, "BEEF-vdW": 5.79}, "tilt_of_each_tail_degrees": [66, 55], "thickness_Å": 9.4, "gauche_bonds_within_the_cell's_tails": 0, "each_molecule's_bonds_to_the_face_Å": ["O–Ru 2.09, O–Ru 2.17", "O–Ru 2.11, O–Ru 2.16"], "packings_relaxed_with_the_potential": 477, "DFT's_other_packings_above_it_eV_per_molecule": [0.11], "doubts": ["Some of these results are doubtful; see the notes after them."], "notes_on_the_results": {"doubts": ["A run with spin in rev-vdW-DF2, on the relaxations' k-points, kept 2.6 μB a cell, which the values leave out."]}}], "between_the_densities": {"molecules_per_nm²_with_the_lowest_energy_per_molecule": {"rev-vdW-DF2": 2.04, "r²SCAN+rVV10": 2.04, "optB88-vdW": 2.55, "BEEF-vdW": 2.55}, "one_density_is_within_0.05_eV_of_the_lowest_in_every_method": true, "energy_of_each_added_molecule_eV": {"from 2.04 to 2.55 per nm²": {"rev-vdW-DF2": -3.6, "r²SCAN+rVV10": -3.9, "optB88-vdW": -4.4, "BEEF-vdW": -3.6}, "from 2.55 to 3.40 per nm²": {"rev-vdW-DF2": -1.4, "r²SCAN+rVV10": -1.7, "optB88-vdW": -2.0, "BEEF-vdW": -1.2}}, "note": "An added molecule's energy is a small difference between two layers, which magnifies their errors several times."}, "structure_of_one_layer": {"molecules_per_nm²": 3.4, "cell_Å": [[7.709, -5.227, 0.0], [3.544, 5.227, 0.0], [0.0, 0.0, 42.0]], "atoms_Å": ["O 2.57 -1.74 1.00 held", "Ru 4.34 0.87 2.23 held", "Ru 3.85 -2.61 2.23 held", "O 6.32 1.02 2.23 held", "O 4.94 -1.02 2.23 held", "O 2.57 -1.74 3.46 held", "O 4.34 0.87 4.14", "Ru 2.57 -1.74 5.40", "Ru 5.62 0.00 5.38", "O 4.54 -1.60 5.39", "O 6.71 1.60 5.39", "O 4.34 0.87 6.64", "O 2.58 -1.75 7.35", "Ru 4.33 0.89 8.59", "Ru 3.85 -2.61 8.60", "O 6.31 0.99 8.59", "O 4.96 -1.00 8.60", "O 2.58 -1.74 9.67", "O 5.14 -3.48 1.00 held", "Ru 6.91 -0.87 2.23 held", "Ru 6.42 -4.36 2.23 held", "O 8.89 -0.73 2.23 held", "O 7.51 -2.76 2.23 held", "O 5.14 -3.48 3.46 held", "O 6.91 -0.87 4.14", "Ru 5.14 -3.49 5.40", "Ru 8.19 -1.74 5.37", "O 7.11 -3.34 5.39", "O 9.28 -0.14 5.38", "O 6.90 -0.87 6.60", "O 5.13 -3.49 7.33", "Ru 6.92 -0.89 8.51", "Ru 6.40 -4.38 8.57", "O 8.89 -0.72 8.52", "O 7.46 -2.79 8.51", "O 5.11 -3.54 9.90", "O 0.00 -0.00 1.00 held", "Ru 1.77 2.61 2.23 held", "Ru 1.28 -0.87 2.23 held", "O 3.75 2.76 2.23 held", "O 2.37 0.73 2.23 held", "O 0.00 -0.00 3.46 held", "O 9.48 -2.62 4.14", "Ru 7.71 -5.23 5.40", "Ru 3.06 1.74 5.38", "O 1.97 0.14 5.40", "O 4.14 3.34 5.39", "O 9.49 -2.62 6.61", "O 7.71 -5.23 7.33", "Ru 9.42 -2.60 8.52", "Ru 1.30 -0.88 8.58", "O 3.70 2.75 8.60", "O 2.37 0.75 8.59", "O 7.73 -5.25 9.85", "O 4.39 0.86 10.62", "S 4.29 1.79 11.83", "O 3.92 3.16 11.50", "O 3.47 1.13 12.83", "C 5.97 1.85 12.44", "C 6.17 3.03 13.41", "C 7.28 2.68 14.37", "F 6.91 1.57 15.10", "F 8.43 2.34 13.67", "C 7.68 3.80 15.39", "F 8.54 4.67 14.78", "F 6.55 4.49 15.75", "C 8.37 3.26 16.69", "F 7.42 2.63 17.44", "F 9.33 2.37 16.31", "C 9.06 4.35 17.58", "F 8.34 5.51 17.54", "F 10.31 4.59 17.08", "C 9.18 3.90 19.08", "F 9.48 2.57 19.12", "F 7.97 4.11 19.68", "C 10.28 4.66 19.91", "F 11.48 4.05 19.67", "F 10.35 5.95 19.48", "C 10.02 4.66 21.45", "F 9.61 3.41 21.84", "F 9.05 5.56 21.73", "C 11.27 5.02 22.32", "F 12.18 4.02 22.31", "F 11.85 6.15 21.86", "F 10.87 5.23 23.59", "H 6.11 0.88 12.94", "H 6.63 1.91 11.57", "H 6.40 3.96 12.87", "H 5.26 3.21 14.00", "O 7.10 -0.97 10.61", "S 7.87 -2.03 11.36", "O 6.99 -3.11 11.80", "O 9.09 -2.50 10.63", "C 8.47 -1.15 12.79", "C 8.98 -2.07 13.90", "C 9.76 -1.20 14.87", "F 10.91 -0.73 14.24", "F 9.02 -0.09 15.20", "C 10.19 -1.89 16.20", "F 9.11 -2.57 16.69", "F 11.17 -2.80 15.92", "C 10.68 -0.89 17.30", "F 11.57 -0.01 16.73", "F 9.60 -0.18 17.74", "C 11.39 -1.56 18.53", "F 12.59 -2.05 18.09", "F 10.62 -2.59 18.98", "C 11.67 -0.58 19.73", "F 10.50 0.01 20.11", "F 12.53 0.38 19.29", "C 12.28 -1.28 20.99", "F 11.31 -2.04 21.58", "F 13.30 -2.10 20.62", "C 12.83 -0.26 22.05", "F 11.91 0.72 22.27", "F 13.97 0.31 21.56", "C 13.18 -0.90 23.44", "F 12.07 -1.29 24.09", "F 14.00 -1.97 23.28", "F 13.82 0.03 24.19", "H 9.25 -0.47 12.41", "H 7.61 -0.56 13.13", "H 8.13 -2.54 14.43", "H 9.65 -2.86 13.52", "H 5.56 -3.18 10.71", "H 7.54 -5.83 10.63"]}, "run_times": ["rev-vdW-DF2 relaxation of a molecule in VASP, with the learned potential PET-MAD-S choosing the steps, 3 runs (36 atoms): 554 to 1,291 s each on 32 vCPUs (AMD EPYC).", "single points of a molecule in VASP, in rev-vdW-DF2, optB88-vdW, BEEF-vdW (36 atoms): 1,272 s on 32 vCPUs (AMD EPYC).", "single points of a molecule in VASP, in r²SCAN+rVV10 (36 atoms): 409 s on 32 vCPUs (Intel Xeon).", "search over packings with the learned potential PET-MAD-S and D3, 12 runs (78 to 162 atoms): 736 to 1,645 s each on 32 vCPUs (AMD EPYC, Intel Xeon).", "rev-vdW-DF2 relaxation in VASP, with the learned potential PET-MAD-S choosing the steps, 16 runs (54 to 162 atoms): 1,926 to 23,333 s each on 32 vCPUs (AMD EPYC, Intel Xeon).", "single points in VASP, in rev-vdW-DF2, optB88-vdW, BEEF-vdW, 8 runs (54 to 162 atoms): 2,741 to 19,129 s each on 32 vCPUs (AMD EPYC, Intel Xeon).", "single points in VASP, in r²SCAN+rVV10, 5 runs (36 to 126 atoms): 5,137 to 23,227 s each on 32 vCPUs (AMD EPYC, Intel Xeon).", "single points in VASP, in rev-vdW-DF2, with spin, 3 runs (72 to 162 atoms): 2,214 to 5,139 s each on 32 vCPUs (AMD EPYC, Intel Xeon).", "search over packings with the learned potential PET-MAD-S and D3, 6 runs (48 to 72 atoms): 192 to 587 s each on 16 vCPUs (AMD EPYC, Intel Xeon).", "rev-vdW-DF2 relaxation in VASP, with the learned potential PET-MAD-S choosing the steps, 3 runs (36 atoms): 1,876 to 2,974 s each on 16 vCPUs (AMD EPYC).", "single points in VASP, in rev-vdW-DF2, optB88-vdW, BEEF-vdW, 2 runs (36 atoms): 4,511 to 7,640 s each on 16 vCPUs (AMD EPYC).", "single points in VASP, with no result as it ran out of memory: 4,525 s on 32 vCPUs (AMD EPYC).", "single points in VASP, in r²SCAN+rVV10 (162 atoms): 13,298 s on 60 vCPUs (AMD EPYC)."]}